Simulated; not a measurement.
{"formula": "LaRuSn2", "space_group": "P2_1/m", "property": "orbital make-up of the electronic states", "method": {"name": "r²SCAN, with Löwdin's projections of the states", "program": "our DFT code", "known_error": "In our tests on 61 crystals, our DFT code and VASP agreed within 0.05 eV on a centre and 1 point on a share nine times in ten, but another choice of orbitals often changes a share by 10 to 60% of itself, and typically moves a centre by 0.1 eV, or by 0.3 for an early metal's d and 0.7 for a metal's p."}, "notes": ["Our DFT code projects the states on free atoms' orbitals, made orthogonal by Löwdin's method, and our own script averages over energy, so counts and shares are approximate.", "A shell's centre is the mean energy of the middle 80% of its filled states, over all its element's atoms, and its marks are the means around their 10% and 90% points. Its count includes its share of the bonds, so a formally empty shell has one too.", "Energies are from the Fermi level, and states are counted down to −12 eV, or −17 for La 5d, Sn 5s and Sn 5p. A shell may have gaps between its marks, so its centre is a mean and needn't be a level. Weight in a distant band can pull a mark far out, and the centre too.", "Densities of states are of both spins, and are converged to about 5%, except beside narrow peaks and in dips. Those at the Fermi level are averaged over about 0.1 eV, so beside a steep edge they take in its tail.", "The rest of the states lies in shells that aren't named, such as most elements' outer s, or in no orbital, as between the atoms. Most metals' empty p shells aren't projected on, so their neighbours' counts and shares take in part of that weight.", "The d shell of La is wide enough to take in part of the neighbours' states, so its weight in the filled states and at the Fermi level can be too high.", "The f shell of La is empty in the free atom, so its count is mixed in from other states, and its weight in the filled states and at the Fermi level depends much on the projection.", "These states are calculated without spin–orbit coupling, which would split Sn 5p."], "values": {"filled_shells": {"La 5d": {"electrons_per_atom": 2.1, "centre_eV": -2.23, "lower_mark_eV": -6.8, "upper_mark_eV": -0.5}, "La 4f": {"electrons_per_atom": 0.2, "centre_eV": -1.54, "lower_mark_eV": -4.4, "upper_mark_eV": -0.2}, "Ru 4d": {"electrons_per_atom": 7.6, "centre_eV": -2.15, "lower_mark_eV": -4.2, "upper_mark_eV": -0.8}, "Sn 5s": {"electrons_per_atom": 1.3, "centre_eV": -7.8, "lower_mark_eV": -9.5, "upper_mark_eV": -4.3}, "Sn 5p": {"electrons_per_atom": 2.6, "centre_eV": -2.87, "lower_mark_eV": -6.0, "upper_mark_eV": -0.9}}, "states_at_the_fermi_level_per_eV_per_atom": 0.34, "mean_states_per_eV_per_atom_in_ranges_from_the_fermi_level": {"−1.5 to 0 eV": 0.75, "−0.3 to 0 eV": 0.37, "0 to 0.3 eV": 0.41, "0 to 1.5 eV": 0.59}, "shares_at_the_fermi_level_percent": {"Ru 4d": 32, "La 5d": 27, "Sn 5p": 27, "La 4f": 6, "Sn 5s": 4, "the rest": 5}, "states_at_the_fermi_level_per_eV_per_atom_of_its_element": {"La 5d": 0.37, "La 4f": 0.076, "Ru 4d": 0.43, "Sn 5s": 0.025, "Sn 5p": 0.18}}, "structure": {"cell": {"a": 4.877, "b": 4.731, "c": 9.063, "beta": 105.43}, "sites": [["La", "2e", 0.0669, 0.25, 0.216], ["Ru", "2e", 0.2232, 0.25, 0.6103], ["Sn", "2e", 0.4898, 0.25, 0.8987], ["Sn", "2e", 0.6826, 0.25, 0.4975]], "relaxed_in": "r²SCAN", "starting_structure": "a guess, made by putting other elements into another crystal's structure, and relaxing or resizing it with learned potentials"}, "ground_state": {"method": "r²SCAN", "program": "our DFT code", "energy_above_hull_meV_per_atom": 23, "magnetic_order": "none"}, "notes_on_the_results": {"notes": ["Within 1.5 eV of the Fermi level the density of states, per eV and atom and averaged over about 0.1 eV, is highest (1.22) at −1.10 eV. Within 1.5 eV of the Fermi level it is lowest (0.34) at the Fermi level."]}, "run_times": {"this_property": ["Our DFT code, r²SCAN single point with density of states (8 atoms, 256 k-points, 1,568-point k-mesh for the density of states): 22 s on 16 vCPUs (AMD EPYC)."]}}